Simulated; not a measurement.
{"formula": "AgGaSiSe4", "space_group": "I-4", "property": "Bader charges", "method": {"name": "r²SCAN+rVV10, with Bader's analysis of the density", "program": "our DFT code", "known_error": "In our tests on over 100 crystals, our DFT code's and VASP's mean charges of an element differed by 0.01 e in the median, and by about 0.3 e at most, in perchlorates, where our DFT code's match a calculation with all the electrons."}, "notes": ["A Bader charge is not an oxidation state: in a salt it's usually smaller, and in an alloy it also counts how the atoms share the space.", "Our own script averages the atoms' charges, and gives any maximum of the density on a bond between two like atoms of a non-metal or metalloid to those atoms.", "The remaining notes are on the crystal's structure and ground state.", "r²SCAN+rVV10 puts Cu's and Ag's filled d levels too high, so such a compound's gap is typically 0.6 to 1.1 eV too narrow, and can close."], "structure": {"cell": {"a": 5.749, "c": 10.253}, "sites": [["Ag", "2a", 0, 0, 0], ["Ga", "2c", 0, 0.5, 0.25], ["Si", "2b", 0, 0, 0.5], ["Se", "8g", 0.2146, 0.2336, 0.6346]], "relaxed_in": "r²SCAN+rVV10", "starting_structure": "a guess, made by putting other elements into a structure that a learned potential had relaxed, and scaling its cell"}, "values": {"mean_charges_e": {"Ag": 0.32, "Ga": 1.07, "Si": 2.18, "Se": -0.89}, "mean_basin_volumes_Å3": {"Ag": 22.4, "Ga": 14.6, "Si": 8.7, "Se": 30.9}}, "ground_state": {"method": "r²SCAN+rVV10", "program": "our DFT code", "energy_above_hull_meV_per_atom": 0, "magnetic_order": "none"}, "run_times": {"this_property": ["Our DFT code, r²SCAN+rVV10 single point with Bader charges (7 atoms, 245 k-points): 28 s on 4 vCPUs (AMD EPYC)."]}}